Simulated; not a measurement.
{"property": "binding of a point defect to a dislocation", "host": "Mo", "host_structure": "bcc", "dislocation": "1/2⟨111⟩ edge dislocation", "burgers_vector": "1/2⟨111⟩, 2.71 Å long", "line": "⟨112⟩", "glide_plane": "{110}", "defect": "W in place of Mo", "series": ["Substitutes for Mo, and its vacancy, at the 1/2⟨111⟩ edge dislocation in Mo, by defect", "W in place of Mo at the dislocations of Mo, by dislocation", "Substitutional W at the 1/2⟨111⟩ edge dislocation in bcc elements, by host"], "definition": "The defect's energy in the perfect crystal less that at its best place found at the core, each over the same cell without it, so that a positive value means attraction. The defect is defined by the atoms added and removed, and may take any shape.", "cell": "A periodic cell of 609 atoms, 7.7 Å long along the line, has two straight dislocations of opposite sign. Each lies 24 Å from the nearest other, and the cell was strained to cancel its mean normal stresses across the line, which leaves shear stresses of up to 0.1 GPa. One dislocation takes the defect.", "method": "Plane-wave PAW DFT in our DFT code, at 0 K, with no vibrations or spin–orbit coupling. Every run has a cutoff of 330 eV (the middle of its fade, and below the program's default for many elements) and Gaussian smearing of 0.25 eV. PBEsol relaxed the structures, at its own lattice. The values in r²SCAN and RPBE are single points on those, scaled to each one's own volume. Each supercell's energy follows our DFT code's search for lower electronic states, magnetic ones included. The reference is a perfect supercell of 216 atoms with the same length along the line. Forces are under 0.02 eV/Å, with the atoms over 11 Å across the line from the defect held, on a 1×1×2 k-mesh that is shifted by a quarter step. Half-shifted meshes of 2×2×8 and 3×3×8 in the two cells, run from the same moments with no new search, change PBEsol's binding by +0.01 eV, which is added to each method's value. They also decide between places within 0.08 eV.", "search": "At the core the learned potential PET-MAD made 48 relaxations, from unlike sites and from random leaps. DFT relaxed 6 structures: the lowest of those and some sites picked for their strain or bonding. The perfect crystal was searched likewise, with 1 in DFT.", "known_errors": "This kind of calculation narrowly missed its check against measurements. r²SCAN gave 9 of 13 bindings within a factor of 1.5 (median error 18%), while H in Al, N in Fe, O in Ta and Ag in Al were 36 to 70% too weak. Differences between like cases had 13 of 16 signs right, but a median error of 53%, where 50% was allowed. That covers only the hosts Al, Fe, Ni, Cu, Ag, Ta and W. In a test with embedded-atom potentials, this cell bound a vacancy 6% more strongly in W and 2% more strongly in Fe than a cell over twice as wide. In 5 DFT repeats, a line at least half as long again changed the binding by 0.015 eV (3%) on average. In 11 random cases, a search twice as wide and from another seed changed none by over 0.03 eV (3%). On nine bindings in Al, Cu, Mo and W, eight of them in smaller cells, r²SCAN in VASP differed by 0.012 eV (2%) on average, and by at most 0.035 eV (9%). On 27 in Al, Nb and Ta it differed by 0.029 eV (4%) on average, and most for Fe, whose moments differed too: by 0.12 eV (14%) in Ta, and by 0.23 eV in Nb, where our DFT code found no binding. In 58 tests of r²SCAN, PBEsol and RPBE on small cells, these settings gave forces within 0.5% of those at 600 eV with the default cores.", "doubts": ["Some of these results are doubtful; see the notes after them."], "binding_energy_eV": {"PBEsol": 0.0, "r²SCAN": -0.01, "RPBE": 0.0}, "agreement": "At least one is within 0.03 eV of zero, so the sign is unsure. They span 0.01 eV, or 300% of their mean size.", "by_place": {"about": "PBEsol's binding at each unlike place that it relaxed, on the relaxations' mesh, plus the finer meshes' change of the best place's binding. So the other rows can be 0.1 eV off.", "columns": ["x from the core's middle (Å)", "y", "the clean site's volume (% over the crystal's)", "nearest atoms", "binding (eV)"], "rows": [[4.2, 4.0, 2.9, "14 Mo at 2.64–3.20 Å", 0.0], [-4.7, -13.9, 0.0, "14 Mo at 2.70–3.14 Å", 0.0, "between the dislocations"], [2.3, 3.9, 4.8, "14 Mo at 2.64–3.22 Å", -0.01], [-0.2, -2.9, -4.9, "14 Mo at 2.59–3.10 Å", -0.06], [0.4, 1.8, 15.5, "11 Mo at 2.62–3.27 Å", -0.09], [-1.8, -0.6, -2.7, "11 Mo at 2.46–3.07 Å", -0.12]]}, "structures_in_PBEsol": {"about": "Of the main states. Atoms are given in Å from the guest, with z along the line, and at the core y normal to {110}. The crystal's nearest neighbours are 2.71 Å apart. A Löwdin charge depends on its basis, and suits only a comparison of the two places.", "clean_core": {"atoms_unlike_the_crystal's_by_common_neighbour_analysis_in_7.67_ang_of_line": {"other": 12}}, "at_the_core": {"ang_from_the_core's_middle": 5.8, "side": "away from the extra half-plane (stretched)", "clean_site's_Voronoi_volume_percent_over_the_crystal's": 2.9, "nearest_atoms": "14 Mo at 2.64–3.20 Å", "ang_off_its_site": 0.0, "host_atoms_that_moved_over_0.3_bonds": 0, "Lowdin_charge_e": 0.14, "moment_added_to_the_cell_muB": 0.0, "atoms": ["W 0.00 0.00 0.00", "Mo -0.74 -2.18 1.30", "Mo 0.83 2.20 -1.29", "Mo -1.08 2.10 1.27", "Mo 1.16 -2.08 -1.27", "Mo 0.96 0.06 2.56", "Mo -0.96 -0.06 -2.56", "Mo 2.85 0.15 0.00", "Mo -2.93 -0.15 -0.02", "Mo -1.72 -2.22 -1.24", "Mo 1.78 2.24 1.27", "Mo -2.03 2.06 -1.29", "Mo 2.09 -2.04 1.28", "Mo 1.91 0.11 -2.56", "Mo -1.94 -0.11 2.55"]}, "in_the_perfect_crystal": {"nearest_atoms": "14 Mo at 2.71–3.13 Å", "ang_off_its_site": 0.0, "host_atoms_that_moved_over_0.3_bonds": 0, "Lowdin_charge_e": 0.13, "moment_added_to_the_cell_muB": 0.0, "atoms": ["W 0.00 0.00 0.00", "Mo -0.90 -2.21 1.28", "Mo 0.90 -2.21 -1.28", "Mo 0.90 0.00 2.56", "Mo -0.90 2.22 1.28", "Mo -0.90 0.00 -2.56", "Mo 2.71 0.00 0.00", "Mo 0.90 2.22 -1.28", "Mo -2.71 0.00 0.00", "Mo 1.81 -2.21 1.28", "Mo -1.81 0.00 2.55", "Mo 1.81 0.00 -2.55", "Mo -1.81 -2.21 -1.28", "Mo -1.81 2.21 -1.28", "Mo 1.81 2.21 1.28"]}}, "notes_on_the_results": {"doubts": ["The defect is hardly bound or is repelled, so the value is only that of the best place tried, 6 Å from the core's middle, and would tend to zero farther out."]}, "run_times": ["PBEsol relaxation of the host alone in the dipole's cell, with a search for lower electronic states, in our DFT code (609 atoms): 185 s on one H200.", "a search of a defect's sites and shapes, with the learned potential PET-MAD, 2 runs (216 to 609 atoms): 58 to 147 s each on 16 vCPUs (AMD EPYC, Intel Xeon).", "PBEsol relaxation of the defect in the dipole's cell, with a search for lower electronic states, in our DFT code, 6 runs (609 atoms): 164 to 176 s each on one H200.", "PBEsol single point of the host alone in the dipole's cell, on a finer mesh, in our DFT code (609 atoms): 98 s on one H100.", "PBEsol single point of the defect in the dipole's cell, on a finer mesh, in our DFT code, 3 runs (609 atoms): 86 to 102 s each on one H200.", "r²SCAN single point of the defect in the dipole's cell, with a search for lower electronic states, in our DFT code (609 atoms): 356 s on one H200.", "r²SCAN single point of the host alone in the dipole's cell, with a search for lower electronic states, in our DFT code (609 atoms): 339 s on one H100.", "RPBE single point of the defect in the dipole's cell, with a search for lower electronic states, in our DFT code (609 atoms): 152 s on one H200.", "RPBE single point of the host alone in the dipole's cell, with a search for lower electronic states, in our DFT code (609 atoms): 151 s on one H200.", "PBEsol relaxation of the host alone in the perfect supercell, with a search for lower electronic states, in our DFT code (216 atoms): 730 s on 16 vCPUs (AMD EPYC).", "PBEsol relaxation of the defect in the perfect supercell, with a search for lower electronic states, in our DFT code (216 atoms): 810 s on 16 vCPUs (AMD EPYC).", "PBEsol single point of the host alone in the perfect supercell, on a finer mesh, in our DFT code (216 atoms): 25 s on one H200.", "PBEsol single point of the defect in the perfect supercell, on a finer mesh, in our DFT code (216 atoms): 28 s on one H200.", "r²SCAN single point of the defect in the perfect supercell, with a search for lower electronic states, in our DFT code (216 atoms): 1,298 s on 16 vCPUs (AMD EPYC).", "r²SCAN single point of the host alone in the perfect supercell, with a search for lower electronic states, in our DFT code (216 atoms): 1,361 s on 16 vCPUs (AMD EPYC).", "RPBE single point of the defect in the perfect supercell, with a search for lower electronic states, in our DFT code (216 atoms): 720 s on 16 vCPUs (AMD EPYC).", "RPBE single point of the host alone in the perfect supercell, with a search for lower electronic states, in our DFT code (216 atoms): 723 s on 16 vCPUs (AMD EPYC)."]}